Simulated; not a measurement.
{"material": "C2/m In₂Si₂O₇(010) on R-3m Sb₂Te₂Se(0001)", "family": "junctions of semiconductors and insulators", "design": {"substrate": "Sb2Te2Se", "film": "In2Si2O7", "fit": 1}, "method": "One abrupt interface between two stoichiometric slabs in vacuum, at 0 K, with the film strained to the substrate. Indices are on the axes of each space group's standard setting. Each crystal was relaxed beforehand in r²SCAN+rVV10 in VASP. The learned potential PET-MAD ranked its faces and endings, and with D3 chose the arrangement, and but for magnetic metals and some other magnets set the film's thinning and inner displacements and each slab's far face, which DFT holds as they are. r²SCAN+rVV10 in our DFT code (PAW, 480 eV, dipole correction) relaxed up to 6 Å on each side of the interface, and the same atoms of each slab alone, for up to three pairs of endings. The values are those of the pair with the highest work of separation less the cost of its two cuts, which is the potential's less what the bare slabs gain in DFT. Band edges are those of the unstrained bulk crystals in HSE06, plus any spin–orbit shift, lined up by the atoms' potentials in each slab's middle, and followed to the interface along any field there. The spin–orbit shifts of Sb₂Te₂Se are HSE06's own, on that build. They're how far the whole zone's edges move, against the mean potential, when the coupling is turned on. The spin–orbit shifts of In₂Si₂O₇ are from r²SCAN in VASP.", "check_against_measurements": {"summary": "The valence offsets were compared with published measurements on 103 pairs, whatever face was measured, and the conduction offsets on 40, many of them derived from measured gaps. They were 0.91 and 0.93 eV off (root mean square). Half of the valence offsets were within 0.38 eV, but 19 missed by over 1 eV, and the worst by 3.9 eV. Sorted afterwards, those with a face that is said to be made neutral by a partly filled plane, or with a warning of a field, did no better than predicting no change, and those with a gap of over 6 eV were about 1.2 eV off. The work and the dipole are unchecked. About a fifth of the library was added after this comparison: most of its magnets, ordered alloys and semimetals, every crystal of over 24 atoms, and those with Pr, Nd or a noble gas.", "properties": {"valence offset": {"bar": "missed, with a mean error in a change of 0.92 eV, against a bar of 0.35 and 1.76 for predicting no change", "least_change_taken_as_resolved": "0.95 eV"}, "conduction offset": {"bar": "missed, with a mean error in a change of 0.70 eV, against a bar of 0.35 and 1.42 for predicting no change", "least_change_taken_as_resolved": "0.95 eV"}}}, "known_limit": "Our DFT code often warns that a k-mesh, which is shifted off Γ, lacks the crystal's symmetry. For 107 bulk crystals with that warning, the HSE06 gaps were within 0.1 eV of VASP's. Its effect on the slabs is untested.", "warnings": ["Nothing tests how far the two crystals would react in time, or whether this interface could be grown. Other faces, endings or oxygen contents can give very different values."], "caution": "Some of these results are doubtful; see the notes after them.", "substrate": {"formula": "Sb2Te2Se", "space_group": "R-3m", "lattice_lengths_A": [4.199, 4.199, 30.421], "face": "(0001)", "cells_in_the_ending": 1, "outer_planes_before_relaxing": "Te, Sb at 1.7 Å", "on_the_relaxed_bare_face": "each element's outermost atom lies at a depth of 0.0 Å for Te, 1.7 Å for Sb and 3.5 Å for Se", "hse06_gap_eV": null, "r2scan_rvv10_gap_without_spin_orbit_coupling_eV": 0.17, "spin_orbit_coupling_included": true, "bare_ionisation_energy_eV": null, "bare_electron_affinity_eV": null}, "film": {"formula": "In2Si2O7", "space_group": "C2/m", "lattice_lengths_A": [6.643, 8.621, 4.704], "face": "(010)", "cells_in_the_ending": 1, "outer_planes_before_relaxing": "In, O₂ at 0.3 Å, Si₂O₃ at 1.7 Å", "on_the_relaxed_bare_face": "each element's outermost atom lies at a depth of 0.0 Å for O, 0.1 Å for In and 1.4 Å for Si", "note": "The lattice lengths are the unstrained crystal's, and the bare levels the strained film's.", "hse06_gap_eV": 4.74, "r2scan_rvv10_gap_without_spin_orbit_coupling_eV": 3.6, "spin_orbit_coupling_included": true, "bare_ionisation_energy_eV": 7.88, "bare_electron_affinity_eV": 3.14}, "fit": "3 cells of In₂Si₂O₇(010) on 6 of Sb₂Te₂Se(0001), with [101] along [10-10], in 91.6 Å² and 255 atoms; the film is strained by +3.9% and −3.6% in the plane and −0.5% along its normal", "values": {"valence_offset_eV": null, "conduction_offset_eV": null, "work_of_separation_J_per_m2": 0.51, "shortest_distance_across_A": 2.93, "interface_dipole_eV": 0.87, "alignment": null}, "standard_errors": {}, "definitions": {"valence_offset_eV": "The film's valence edge less the substrate's.", "conduction_offset_eV": "The film's conduction edge less the substrate's.", "work_of_separation_J_per_m2": "The energy to part the interface into two relaxed slabs, with the film still strained.", "shortest_distance_across_A": "The shortest distance between an atom of the substrate and one of the film.", "interface_dipole_eV": "How far joining raises the film's levels against the substrate's, from where a common vacuum level puts them."}, "search": ["the learned potential PET-MAD, with D3's dispersion, relaxed 32 placings, and has a work of separation of 0.48 J/m² for this one", "Sb₂Te₂Se ends, before relaxing and in one cell of its face, in Te, Sb at 1.7 Å", "In₂Si₂O₇ ends, before relaxing and in one cell of its face, in In, O₂ at 0.3 Å, Si₂O₃ at 1.7 Å"], "other_endings": [], "bonding": "shortest distance across 2.93 Å (In–Te, the film's atom first); contacts within 1.17 times their covalent radii and 0.7 Å of both atoms' shortest: In–Te 4.4 per nm² at 2.93–3.22 Å", "structure": {"cell_A": [[0.0, 7.273, 0.0], [-12.597, 0.0, 0.0], [0.0, 0.0, 64.0]], "symbols": "Te Sb Se Sb Te Te Sb Se Sb Te Te Sb Se Sb Te Te Sb Se Sb Te Te Sb Se Sb Te Te Sb Se Sb Te Te Sb Se Sb Te Te Sb Se Sb Te Te Sb Se Sb Te Te Sb Se Sb Te Te Sb Se Sb Te Te Sb Se Sb Te Te Sb Se Sb Te Te Sb Se Sb Te Te Sb Se Sb Te Te Sb Se Sb Te Te Sb Se Sb Te Te Sb Se Sb Te In O O Si Si O O O O O In In O O Si Si O O O O O In In O O Si Si O O O O O In In O O Si Si O O O O O In In O O Si Si O O O O O In In O O Si Si O O O O O In In O O Si Si O O O O O In In O O Si Si O O O O O In In O O Si Si O O O O O In In O O Si Si O O O O O In In O O Si Si O O O O O In In O O Si Si O O O O O In In O O Si Si O O O O O In In O O Si Si O O O O O In In O O Si Si O O O O O In", "substrate_atoms": 90, "positions_from_the_learned_potential_A": [[-6.29, 3.64, 6.99], [-6.29, 1.21, 8.71], [-8.39, 2.43, 10.51], [-6.3, 3.64, 12.3], [-6.3, 1.21, 14.04], [-8.4, 2.42, 17.14], [-8.4, 0.0, 18.88], [-6.3, 1.21, 20.66], [-8.4, 2.42, 22.44], [-8.4, 0.0, 24.18], [-6.3, 1.21, 27.29], [-8.4, 2.42, 29.02], [-8.48, 0.0, 30.73], [-6.3, 1.1, 32.59], [-8.45, 2.5, 34.42], [-8.39, 7.27, 6.99], [-8.39, 4.85, 8.71], [-10.49, 6.06, 10.51], [-8.4, 7.27, 12.3], [-8.4, 4.85, 14.04], [-10.5, 6.06, 17.14], [-10.5, 3.64, 18.88], [-8.4, 4.85, 20.66], [-10.5, 6.06, 22.44], [-10.5, 3.64, 24.18], [-8.4, 4.85, 27.29], [-10.5, 6.06, 29.02], [-10.44, 3.57, 30.81], [-8.47, 4.87, 32.69], [-10.44, 6.08, 34.41], [-2.09, 3.64, 6.99], [-2.1, 1.21, 8.71], [-4.19, 2.43, 10.51], [-2.1, 3.64, 12.3], [-2.1, 1.21, 14.04], [-4.2, 2.42, 17.14], [-4.2, 0.0, 18.88], [-2.1, 1.21, 20.66], [-4.2, 2.42, 22.44], [-4.2, 0.0, 24.18], [-2.1, 1.21, 27.29], [-4.2, 2.42, 29.02], [-4.31, 0.0, 30.85], [-1.89, 1.2, 32.58], [-4.29, 2.36, 34.19], [-4.19, 7.27, 6.99], [-4.2, 4.85, 8.71], [-6.29, 6.06, 10.51], [-4.2, 7.27, 12.3], [-4.2, 4.85, 14.04], [-6.3, 6.06, 17.14], [-6.3, 3.64, 18.88], [-4.2, 4.85, 20.66], [-6.3, 6.06, 22.44], [-6.3, 3.64, 24.18], [-4.2, 4.85, 27.29], [-6.3, 6.06, 29.02], [-6.23, 3.68, 30.81], [-4.43, 4.85, 32.56], [-6.32, 6.07, 34.41], [-10.49, 3.64, 6.99], [-10.49, 1.21, 8.71], [-12.59, 2.43, 10.51], [-10.5, 3.64, 12.3], [-10.5, 1.21, 14.04], [-0.0, 2.42, 17.14], [-12.6, 0.0, 18.88], [-10.5, 1.21, 20.66], [-0.0, 2.42, 22.44], [-12.6, 0.0, 24.18], [-10.5, 1.21, 27.29], [-12.6, 2.42, 29.02], [-0.02, 0.02, 30.83], [-10.47, 1.33, 32.7], [-0.02, 2.43, 34.43], [-12.59, 7.27, 6.99], [-12.59, 4.85, 8.71], [-2.09, 6.06, 10.51], [-0.0, 7.27, 12.3], [-12.6, 4.85, 14.04], [-2.1, 6.06, 17.14], [-2.1, 3.64, 18.88], [-12.6, 4.85, 20.66], [-2.1, 6.06, 22.44], [-2.1, 3.64, 24.18], [-0.0, 4.85, 27.29], [-2.1, 6.06, 29.02], [-2.04, 3.65, 30.81], [-12.56, 4.8, 32.66], [-2.01, 6.03, 34.23], [-9.47, 4.36, 56.89], [-11.43, 3.88, 57.01], [-11.72, 7.25, 57.01], [-10.81, 7.13, 55.65], [-12.33, 4.0, 55.64], [-1.08, 3.14, 55.91], [-10.17, 5.65, 55.38], [-0.38, 5.48, 55.38], [-11.63, 0.33, 54.29], [-11.52, 3.52, 54.29], [-9.47, 4.35, 53.82], [-3.18, 4.35, 52.9], [-9.39, 6.03, 52.56], [-1.16, 5.1, 52.56], [-0.31, 4.67, 51.23], [-10.24, 6.46, 51.23], [-11.57, 5.56, 51.23], [-12.32, 3.15, 51.23], [-10.82, 0.71, 51.23], [-1.14, 5.09, 49.88], [-9.41, 6.04, 49.88], [-3.17, 4.35, 49.58], [-9.47, 4.35, 48.59], [-11.51, 3.62, 48.29], [-11.64, 0.24, 48.29], [-10.8, 7.1, 46.94], [-12.34, 4.03, 46.94], [-1.07, 3.14, 46.94], [-10.22, 5.57, 46.94], [-0.33, 5.56, 46.94], [-11.64, 0.24, 45.59], [-11.51, 3.62, 45.59], [-9.47, 4.35, 45.29], [-3.17, 4.35, 44.3], [-9.41, 6.04, 44.0], [-1.14, 5.09, 44.0], [-0.31, 4.67, 42.65], [-10.24, 6.46, 42.65], [-11.57, 5.56, 42.65], [-12.32, 3.15, 42.65], [-10.82, 0.71, 42.65], [-1.15, 5.09, 41.31], [-9.4, 6.04, 41.31], [-3.17, 4.36, 40.99], [-1.06, 6.77, 40.07], [-11.49, 3.58, 39.64], [-11.6, 0.33, 39.59], [-10.81, 7.13, 38.22], [-12.31, 4.01, 38.29], [-9.47, 0.71, 37.95], [-10.18, 5.63, 38.42], [-0.38, 5.5, 38.47], [-11.73, 0.03, 36.86], [-11.48, 3.81, 36.89], [-1.12, 6.76, 36.94], [-1.08, 6.78, 56.89], [-3.03, 6.31, 57.01], [-3.32, 2.4, 57.01], [-2.42, 2.29, 55.65], [-3.93, 6.42, 55.64], [-5.27, 5.57, 55.91], [-1.78, 0.8, 55.38], [-4.58, 0.63, 55.38], [-3.23, 2.76, 54.29], [-3.12, 5.95, 54.29], [-1.08, 6.78, 53.82], [-7.37, 6.78, 52.9], [-0.99, 1.19, 52.56], [-5.36, 0.25, 52.56], [-4.51, 7.1, 51.23], [-1.84, 1.61, 51.23], [-3.17, 0.72, 51.23], [-3.93, 5.57, 51.23], [-2.43, 3.14, 51.23], [-5.34, 0.24, 49.88], [-1.01, 1.2, 49.88], [-7.37, 6.78, 49.58], [-1.07, 6.78, 48.59], [-3.11, 6.04, 48.29], [-3.24, 2.67, 48.29], [-2.41, 2.25, 46.94], [-3.94, 6.46, 46.94], [-5.27, 5.56, 46.94], [-1.83, 0.72, 46.94], [-4.53, 0.71, 46.94], [-3.24, 2.67, 45.59], [-3.11, 6.04, 45.59], [-1.07, 6.78, 45.29], [-7.37, 6.78, 44.3], [-1.01, 1.19, 44.0], [-5.34, 0.24, 44.0], [-4.51, 7.1, 42.65], [-1.84, 1.61, 42.65], [-3.17, 0.72, 42.65], [-3.93, 5.57, 42.65], [-2.43, 3.14, 42.65], [-5.36, 0.25, 41.32], [-0.98, 1.19, 41.32], [-7.38, 6.77, 40.99], [-5.29, 1.94, 40.07], [-3.14, 5.98, 39.65], [-3.21, 2.71, 39.67], [-2.38, 2.26, 38.33], [-3.98, 6.45, 38.32], [-1.02, 3.1, 38.16], [-1.77, 0.75, 38.5], [-4.58, 0.69, 38.51], [-3.22, 2.47, 36.96], [-3.14, 6.28, 36.94], [-5.22, 1.96, 36.95], [-5.28, 1.93, 56.89], [-7.23, 1.46, 57.01], [-7.52, 4.83, 57.01], [-6.62, 4.71, 55.65], [-8.13, 1.57, 55.64], [-9.47, 0.72, 55.91], [-5.97, 3.22, 55.38], [-8.78, 3.06, 55.38], [-7.43, 5.18, 54.29], [-7.32, 1.1, 54.29], [-5.27, 1.93, 53.82], [-11.57, 1.93, 52.9], [-5.19, 3.61, 52.56], [-9.56, 2.67, 52.56], [-8.7, 2.25, 51.23], [-6.04, 4.03, 51.23], [-7.37, 3.14, 51.23], [-8.12, 0.72, 51.23], [-6.63, 5.56, 51.23], [-9.54, 2.67, 49.88], [-5.21, 3.62, 49.88], [-11.57, 1.93, 49.58], [-5.27, 1.93, 48.59], [-7.31, 1.19, 48.29], [-7.44, 5.09, 48.29], [-6.6, 4.67, 46.94], [-8.14, 1.61, 46.94], [-9.47, 0.72, 46.94], [-6.03, 3.15, 46.94], [-8.73, 3.14, 46.94], [-7.44, 5.09, 45.59], [-7.31, 1.2, 45.59], [-5.27, 1.93, 45.29], [-11.57, 1.93, 44.3], [-5.21, 3.62, 44.0], [-9.54, 2.67, 44.0], [-8.7, 2.25, 42.65], [-6.04, 4.03, 42.65], [-7.37, 3.14, 42.65], [-8.12, 0.72, 42.65], [-6.63, 5.56, 42.65], [-9.55, 2.67, 41.31], [-5.2, 3.62, 41.31], [-11.56, 1.93, 40.98], [-9.47, 4.35, 40.04], [-7.35, 1.11, 39.6], [-7.46, 5.14, 39.63], [-6.64, 4.7, 38.28], [-8.13, 1.57, 38.23], [-5.33, 5.61, 38.12], [-5.96, 3.21, 38.47], [-8.77, 3.06, 38.43], [-7.48, 4.87, 36.89], [-7.21, 1.39, 36.89], [-9.48, 4.34, 36.88]], "relaxed_positions_A": [[-6.29, 3.64, 6.99], [-6.29, 1.21, 8.71], [-8.39, 2.43, 10.51], [-6.3, 3.64, 12.3], [-6.3, 1.21, 14.04], [-8.4, 2.42, 17.14], [-8.4, 0.0, 18.88], [-6.3, 1.21, 20.66], [-8.4, 2.42, 22.44], [-8.4, 0.0, 24.18], [-6.3, 1.21, 27.29], [-8.4, 2.42, 29.02], [-8.46, -0.01, 30.73], [-6.27, 1.1, 32.59], [-8.45, 2.49, 34.44], [-8.39, 7.27, 6.99], [-8.39, 4.85, 8.71], [-10.49, 6.06, 10.51], [-8.4, 7.27, 12.3], [-8.4, 4.85, 14.04], [-10.5, 6.06, 17.14], [-10.5, 3.64, 18.88], [-8.4, 4.85, 20.66], [-10.5, 6.06, 22.44], [-10.5, 3.64, 24.18], [-8.4, 4.85, 27.29], [-10.5, 6.06, 29.02], [-10.45, 3.58, 30.82], [-8.46, 4.86, 32.71], [-10.45, 6.08, 34.42], [-2.09, 3.64, 6.99], [-2.1, 1.21, 8.71], [-4.19, 2.43, 10.51], [-2.1, 3.64, 12.3], [-2.1, 1.21, 14.04], [-4.2, 2.42, 17.14], [-4.2, 0.0, 18.88], [-2.1, 1.21, 20.66], [-4.2, 2.42, 22.44], [-4.2, 0.0, 24.18], [-2.1, 1.21, 27.29], [-4.2, 2.42, 29.02], [-4.29, 0.01, 30.86], [-1.89, 1.2, 32.57], [-4.27, 2.37, 34.2], [-4.19, 7.27, 6.99], [-4.2, 4.85, 8.71], [-6.29, 6.06, 10.51], [-4.2, 7.27, 12.3], [-4.2, 4.85, 14.04], [-6.3, 6.06, 17.14], [-6.3, 3.64, 18.88], [-4.2, 4.85, 20.66], [-6.3, 6.06, 22.44], [-6.3, 3.64, 24.18], [-4.2, 4.85, 27.29], [-6.3, 6.06, 29.02], [-6.24, 3.66, 30.82], [-4.42, 4.85, 32.53], [-6.31, 6.06, 34.42], [-10.49, 3.64, 6.99], [-10.49, 1.21, 8.71], [-12.59, 2.43, 10.51], [-10.5, 3.64, 12.3], [-10.5, 1.21, 14.04], [0.0, 2.42, 17.14], [-12.6, 0.0, 18.88], [-10.5, 1.21, 20.66], [0.0, 2.42, 22.44], [-12.6, 0.0, 24.18], [-10.5, 1.21, 27.29], [-12.6, 2.42, 29.02], [-0.01, 0.01, 30.83], [-10.46, 1.33, 32.69], [0.0, 2.43, 34.44], [-12.59, 7.27, 6.99], [-12.59, 4.85, 8.71], [-2.09, 6.06, 10.51], [0.0, 7.27, 12.3], [-12.6, 4.85, 14.04], [-2.1, 6.06, 17.14], [-2.1, 3.64, 18.88], [-12.6, 4.85, 20.66], [-2.1, 6.06, 22.44], [-2.1, 3.64, 24.18], [0.0, 4.85, 27.29], [-2.1, 6.06, 29.02], [-2.05, 3.66, 30.8], [-12.55, 4.81, 32.66], [-2.02, 6.03, 34.24], [-9.47, 4.35, 56.89], [-11.43, 3.88, 57.01], [-11.72, 7.25, 57.01], [-10.81, 7.13, 55.65], [-12.33, 4.0, 55.64], [-1.08, 3.14, 55.91], [-10.17, 5.65, 55.38], [-0.38, 5.48, 55.38], [-11.63, 0.33, 54.29], [-11.52, 3.52, 54.29], [-9.47, 4.35, 53.82], [-3.18, 4.35, 52.9], [-9.39, 6.03, 52.56], [-1.16, 5.1, 52.56], [-0.31, 4.67, 51.23], [-10.24, 6.46, 51.23], [-11.57, 5.56, 51.23], [-12.32, 3.14, 51.23], [-10.82, 0.71, 51.23], [-1.14, 5.09, 49.88], [-9.41, 6.04, 49.88], [-3.17, 4.35, 49.58], [-9.47, 4.35, 48.59], [-11.51, 3.62, 48.29], [-11.64, 0.24, 48.29], [-10.8, 7.1, 46.94], [-12.34, 4.03, 46.94], [-1.08, 3.14, 46.94], [-10.22, 5.57, 46.94], [-0.33, 5.56, 46.94], [-11.64, 0.24, 45.59], [-11.51, 3.62, 45.59], [-9.47, 4.35, 45.29], [-3.17, 4.35, 44.3], [-9.41, 6.04, 44.0], [-1.14, 5.09, 44.0], [-0.31, 4.67, 42.65], [-10.24, 6.46, 42.65], [-11.57, 5.56, 42.65], [-12.32, 3.14, 42.65], [-10.82, 0.71, 42.65], [-1.15, 5.09, 41.31], [-9.4, 6.04, 41.31], [-3.18, 4.35, 40.99], [-1.06, 6.77, 40.06], [-11.49, 3.58, 39.65], [-11.6, 0.32, 39.6], [-10.81, 7.12, 38.23], [-12.32, 4.02, 38.29], [-9.47, 0.7, 37.98], [-10.19, 5.62, 38.42], [-0.38, 5.51, 38.46], [-11.72, 0.04, 36.87], [-11.48, 3.81, 36.89], [-1.12, 6.76, 36.93], [-1.08, 6.78, 56.89], [-3.03, 6.3, 57.01], [-3.32, 2.4, 57.01], [-2.42, 2.28, 55.65], [-3.94, 6.42, 55.64], [-5.27, 5.56, 55.91], [-1.78, 0.8, 55.38], [-4.58, 0.63, 55.38], [-3.23, 2.76, 54.29], [-3.12, 5.95, 54.29], [-1.08, 6.78, 53.82], [-7.37, 6.78, 52.9], [-0.99, 1.18, 52.56], [-5.36, 0.25, 52.56], [-4.51, 7.1, 51.23], [-1.84, 1.61, 51.23], [-3.17, 0.71, 51.23], [-3.93, 5.57, 51.23], [-2.43, 3.13, 51.23], [-5.34, 0.24, 49.88], [-1.01, 1.19, 49.88], [-7.37, 6.78, 49.58], [-1.07, 6.78, 48.59], [-3.11, 6.04, 48.29], [-3.24, 2.66, 48.29], [-2.41, 2.25, 46.94], [-3.94, 6.46, 46.94], [-5.27, 5.56, 46.94], [-1.83, 0.72, 46.94], [-4.53, 0.71, 46.94], [-3.24, 2.67, 45.59], [-3.11, 6.04, 45.59], [-1.07, 6.78, 45.29], [-7.37, 6.78, 44.3], [-1.01, 1.19, 44.0], [-5.34, 0.24, 44.0], [-4.51, 7.1, 42.65], [-1.84, 1.61, 42.65], [-3.17, 0.71, 42.65], [-3.93, 5.57, 42.65], [-2.43, 3.13, 42.65], [-5.36, 0.24, 41.32], [-0.98, 1.18, 41.32], [-7.38, 6.77, 40.98], [-5.29, 1.94, 40.07], [-3.14, 5.99, 39.66], [-3.21, 2.7, 39.69], [-2.38, 2.26, 38.34], [-3.98, 6.45, 38.32], [-1.03, 3.11, 38.18], [-1.76, 0.75, 38.5], [-4.59, 0.69, 38.5], [-3.22, 2.46, 36.97], [-3.13, 6.28, 36.95], [-5.23, 1.95, 36.94], [-5.28, 1.93, 56.89], [-7.23, 1.45, 57.01], [-7.52, 4.82, 57.01], [-6.62, 4.71, 55.65], [-8.13, 1.57, 55.64], [-9.47, 0.72, 55.91], [-5.98, 3.22, 55.38], [-8.78, 3.06, 55.38], [-7.43, 5.18, 54.29], [-7.32, 1.1, 54.29], [-5.27, 1.93, 53.82], [-11.57, 1.93, 52.9], [-5.19, 3.61, 52.56], [-9.56, 2.67, 52.56], [-8.7, 2.25, 51.23], [-6.04, 4.03, 51.23], [-7.37, 3.14, 51.23], [-8.13, 0.72, 51.23], [-6.63, 5.56, 51.23], [-9.54, 2.67, 49.88], [-5.21, 3.62, 49.88], [-11.57, 1.93, 49.58], [-5.27, 1.93, 48.59], [-7.31, 1.19, 48.29], [-7.44, 5.09, 48.29], [-6.61, 4.67, 46.94], [-8.14, 1.61, 46.94], [-9.47, 0.71, 46.94], [-6.03, 3.14, 46.94], [-8.73, 3.13, 46.94], [-7.44, 5.09, 45.59], [-7.31, 1.19, 45.59], [-5.27, 1.93, 45.29], [-11.57, 1.93, 44.3], [-5.21, 3.62, 44.0], [-9.54, 2.66, 44.0], [-8.7, 2.25, 42.65], [-6.04, 4.03, 42.65], [-7.37, 3.14, 42.65], [-8.13, 0.72, 42.65], [-6.63, 5.56, 42.65], [-9.55, 2.67, 41.31], [-5.2, 3.62, 41.31], [-11.56, 1.93, 40.98], [-9.47, 4.35, 40.03], [-7.35, 1.12, 39.62], [-7.46, 5.13, 39.63], [-6.63, 4.69, 38.28], [-8.13, 1.57, 38.24], [-5.33, 5.61, 38.14], [-5.97, 3.2, 38.47], [-8.77, 3.07, 38.43], [-7.48, 4.86, 36.89], [-7.21, 1.38, 36.89], [-9.48, 4.33, 36.87]], "largest_force_eV_per_A": 0.069}, "notes_on_the_results": {"warnings": ["Over the whole zone, and with spin–orbit coupling, HSE06 leaves Sb₂Te₂Se next to no gap, so it has no band edges to line up.", "The comparison with measurements had no search of the whole zone, and took every spin–orbit shift from r²SCAN, so it doesn't test how the edges of In₂Si₂O₇ are found here."], "why_null": "Values of hse06_gap_eV, bare_ionisation_energy_eV, bare_electron_affinity_eV, valence_offset_eV, conduction_offset_eV and alignment that aren't known to be sound are left out."}, "run_times": ["structure search with the learned potential PET-MAD and D3 (255 atoms): 876 s on 16 vCPUs (AMD EPYC).", "r²SCAN+rVV10 potentials and edges of a bulk crystal in our DFT code, 2 runs (5 to 11 atoms): 7 to 9 s each on 16 vCPUs (AMD EPYC).", "HSE06 band edges of a bulk crystal in our DFT code, 2 runs (5 to 11 atoms): 8 to 10 s each on 16 vCPUs (AMD EPYC).", "r²SCAN+rVV10 relaxation of a slab in our DFT code, 3 runs (90 to 255 atoms): 38 to 664 s each on 16 vCPUs (AMD EPYC, Intel Xeon).", "r²SCAN+rVV10 single point of a slab in our DFT code, 3 runs (90 to 255 atoms): 75 to 798 s each on 16 vCPUs (AMD EPYC, Intel Xeon).", "HSE06 band edges of Sb₂Te₂Se, at listed points and over the zone, in our DFT code (5 atoms): 17 s on 16 vCPUs (AMD EPYC).", "HSE06 band edges of Sb₂Te₂Se over the zone, without and with spin–orbit coupling, each started from r²SCAN, in our DFT code (5 atoms): 66 s on 16 vCPUs (Intel Xeon).", "HSE06 band edges of In₂Si₂O₇, at listed points and over the zone, in our DFT code (11 atoms): 9 s on 16 vCPUs (AMD EPYC)."]}